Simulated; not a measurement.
{"title": "Ordered monolayers of R–PO(OH)₂ (R = butyl) on bare TiN(100)", "method": "Plane-wave PAW DFT in VASP 6.6.1, at 0 K with no vibrations. rev-vdW-DF2 relaxed the structures, and r²SCAN+rVV10, optB88-vdW and BEEF-vdW are single points on those. The three vdW-DFs use VASP's recommended PAW datasets at 500 eV, and r²SCAN+rVV10 harder ones at 600 eV. The single points have real-space projectors, a dipole correction and on a metal a finer mesh of k-points than the relaxations. Smearing is Gaussian, of 0.15 eV on a metal and otherwise 0.03, and energies are extrapolated to none. At each density, rigid molecules with extended chains were packed from random starts, the learned potential PET-MAD-S with D3 relaxed and varied the best of those, and DFT relaxed the lowest few. The free molecule is the lowest of up to four conformers, with its chain extended. A second search on the potential began from the lowest arrangements of the heads and their protons that it had found with ethyl tails.", "known_errors": "This kind of calculation missed our marks against measured monolayers, each of which was compared at its measured density, or else at the one with the lowest energy per molecule. For 33 layers the change of work function was off by 0.5 to 0.6 eV (69 to 87%, by the functional), mostly too negative, which is about as poor as guessing one value. Only 8 of those were measured from a clean face, and there rev-vdW-DF2 was off by 0.4 eV (56%). The tilts of 22 were off by 23° (109%), mostly too large. The thicknesses of 13 were off by 18%, and the densities of 18 by 19%, both mostly too small. The energies are unchecked. A second, harder search of 55 random layers found a packing over 0.1 eV lower for 3 of them, by up to 0.3 eV (16%). It moved their changes of work function, which depend strongly on the packing, by about 0.14 eV (12%) on average, and by up to 1.6 eV. Finer k-points moved 16 layers' energies by at most 0.02 eV (0.3% on average). The layer is a perfect crystal with at most three molecules in its cell, on a flat face. So small a cell can space the heads unevenly, which overstates a layer's crowding. A real layer has disordered chains, domains and pinholes, and may rebuild the face, as thiolates do on Cu, Ag and Au by binding adatoms. The search started from the stated form of the head, with acidic protons free to move, so another form may be lower. No barrier to forming the layer, or to its falling apart, was calculated. The energies leave out the entropy that a gas loses on binding, and any solvent, so they don't by themselves say which density forms. ", "face": {"name": "bare TiN(100)", "made": "The slab was cut from the bulk crystal, with 4 atomic layers. The lowest 2 are held at the bulk's places. It keeps the lattice constants of r²SCAN+rVV10, and was relaxed again in each layer's own cell."}, "molecule": {"formula": "C₄H₁₁O₃P", "smiles": "OP(=O)(O)CCCC", "R": "butyl"}, "equation": "R–PO(OH)₂ → RPO₃H* + ½ H₂", "notation": "* marks what is on the face, and a negative energy is downhill from the clean face and the gas. A tilt is from the face's normal, and the thickness runs from the clean face's highest atom to each molecule's highest, both other than H, and is averaged over the cell's molecules. The change of work function is that of the vacuum level over the face, against that under the slab.", "layers": [{"molecules_per_nm²": 4.48, "area_per_molecule_Å²": 22.3, "molecules_in_the_cell": 2, "k_points": "6×6", "energy_of_the_equation_per_molecule_eV": {"rev-vdW-DF2": -3.3, "r²SCAN+rVV10": -3.65, "optB88-vdW": -3.64, "BEEF-vdW": -2.83}, "energy_per_area_in_rev-vdW-DF2_eV_per_nm²": -14.8, "change_of_work_function_eV": {"rev-vdW-DF2": 0.37, "r²SCAN+rVV10": 0.53, "optB88-vdW": 0.42, "BEEF-vdW": 0.51}, "work_function_of_the_clean_slab_eV": {"rev-vdW-DF2": 3.19, "r²SCAN+rVV10": 2.78, "optB88-vdW": 3.18, "BEEF-vdW": 3.14}, "tilt_of_each_tail_degrees": [38, 36], "thickness_Å": 7.3, "gauche_bonds_within_the_cell's_tails": 0, "each_molecule's_bonds_to_the_face_Å": ["O–Ti 2.04, O–Ti 2.10", "O–Ti 2.02, O–Ti 2.11"], "packings_relaxed_with_the_potential": 236, "DFT's_other_packings_above_it_eV_per_molecule": [0.01, 0.02]}, {"molecules_per_nm²": 3.74, "area_per_molecule_Å²": 26.8, "molecules_in_the_cell": 1, "k_points": "7×10", "energy_of_the_equation_per_molecule_eV": {"rev-vdW-DF2": -3.29, "r²SCAN+rVV10": -3.64, "optB88-vdW": -3.62, "BEEF-vdW": -2.78}, "energy_per_area_in_rev-vdW-DF2_eV_per_nm²": -12.3, "change_of_work_function_eV": {"rev-vdW-DF2": 0.42, "r²SCAN+rVV10": 0.56, "optB88-vdW": 0.45, "BEEF-vdW": 0.53}, "work_function_of_the_clean_slab_eV": {"rev-vdW-DF2": 3.2, "r²SCAN+rVV10": 2.79, "optB88-vdW": 3.2, "BEEF-vdW": 3.15}, "tilt_of_each_tail_degrees": [61], "thickness_Å": 6.0, "gauche_bonds_within_the_cell's_tails": 0, "each_molecule's_bonds_to_the_face_Å": ["O–Ti 2.07, O–Ti 2.08"], "packings_relaxed_with_the_potential": 220, "DFT's_other_packings_above_it_eV_per_molecule": [0.01, 0.07]}, {"molecules_per_nm²": 3.2, "area_per_molecule_Å²": 31.2, "molecules_in_the_cell": 2, "k_points": "5×6", "energy_of_the_equation_per_molecule_eV": {"rev-vdW-DF2": -3.31, "r²SCAN+rVV10": -3.65, "optB88-vdW": -3.63, "BEEF-vdW": -2.89}, "energy_per_area_in_rev-vdW-DF2_eV_per_nm²": -10.6, "change_of_work_function_eV": {"rev-vdW-DF2": 0.36, "r²SCAN+rVV10": 0.49, "optB88-vdW": 0.4, "BEEF-vdW": 0.48}, "work_function_of_the_clean_slab_eV": {"rev-vdW-DF2": 3.19, "r²SCAN+rVV10": 2.79, "optB88-vdW": 3.19, "BEEF-vdW": 3.15}, "tilt_of_each_tail_degrees": [67, 65], "thickness_Å": 5.8, "gauche_bonds_within_the_cell's_tails": 0, "each_molecule's_bonds_to_the_face_Å": ["O–Ti 2.04, O–Ti 2.14", "O–Ti 2.03, O–Ti 2.13"], "packings_relaxed_with_the_potential": 240, "DFT's_other_packings_above_it_eV_per_molecule": [0.13, 0.22, 0.23]}], "between_the_densities": {"molecules_per_nm²_with_the_lowest_energy_per_molecule": {"rev-vdW-DF2": 3.2, "r²SCAN+rVV10": 4.48, "optB88-vdW": 4.48, "BEEF-vdW": 3.2}, "one_density_is_within_0.05_eV_of_the_lowest_in_every_method": true, "energy_of_each_added_molecule_eV": {"from 3.20 to 3.74 per nm²": {"rev-vdW-DF2": -3.2, "r²SCAN+rVV10": -3.6, "optB88-vdW": -3.6, "BEEF-vdW": -2.1}, "from 3.74 to 4.48 per nm²": {"rev-vdW-DF2": -3.4, "r²SCAN+rVV10": -3.7, "optB88-vdW": -3.7, "BEEF-vdW": -3.0}}, "note": "An added molecule's energy is a small difference between two layers, which magnifies their errors several times."}, "structure_of_one_layer": {"molecules_per_nm²": 4.48, "cell_Å": [[5.799, 3.314, 0.0], [-3.314, 5.799, 0.0], [0.0, 0.0, 36.0]], "atoms_Å": ["Ti -0.41 2.07 1.00 held", "N 1.66 2.49 1.00 held", "Ti 1.66 2.49 3.11 held", "N 3.73 2.90 3.11 held", "Ti 3.72 2.87 5.24", "N -0.01 0.00 5.26", "Ti -0.00 -0.01 7.38", "N 2.92 7.03 7.30", "Ti 1.24 4.56 1.00 held", "N 3.31 4.97 1.00 held", "Ti 3.31 4.97 3.11 held", "N -0.41 2.07 3.11 held", "Ti -0.39 2.07 5.24", "N 1.66 2.49 5.26", "Ti 1.65 2.49 7.37", "N -1.24 6.22 7.35", "Ti 2.90 7.04 1.00 held", "N -0.83 4.14 1.00 held", "Ti -0.83 4.14 3.11 held", "N 1.24 4.56 3.11 held", "Ti 1.22 4.56 5.22", "N 3.31 4.97 5.24", "Ti 3.32 4.97 7.22", "N 3.71 2.91 7.34", "Ti -1.24 6.21 1.00 held", "N 0.83 6.63 1.00 held", "Ti 0.83 6.63 3.11 held", "N 2.90 7.04 3.11 held", "Ti 2.91 7.07 5.22", "N -0.83 4.14 5.26", "Ti -0.83 4.15 7.40", "N -0.43 2.06 7.33", "Ti 3.73 2.90 1.00 held", "N 0.00 0.00 1.00 held", "Ti 0.00 0.00 3.11 held", "N -1.24 6.21 3.11 held", "Ti -1.25 6.21 5.24", "N 0.83 6.62 5.26", "Ti 0.83 6.62 7.39", "N 1.26 4.57 7.30", "O 4.43 0.85 9.41", "P 4.86 2.06 10.25", "O 5.66 3.13 9.47", "O 3.59 2.75 10.88", "C 5.79 1.53 11.69", "C 6.37 2.67 12.54", "C 6.96 2.13 13.84", "C 7.70 3.19 14.65", "H 2.76 2.71 10.28", "H 6.59 0.85 11.34", "H 5.09 0.94 12.29", "H 5.58 3.41 12.77", "H 7.14 3.21 11.96", "H 7.65 1.29 13.61", "H 6.15 1.69 14.45", "H 8.12 2.79 15.58", "H 8.52 3.63 14.06", "H 7.02 4.02 14.92", "O 1.48 2.69 9.46", "P 0.25 3.23 10.25", "O -0.70 4.08 9.41", "O -0.53 1.99 10.86", "C 0.85 4.17 11.66", "C 1.38 3.37 12.85", "C 2.36 4.20 13.68", "C 3.00 3.43 14.84", "H -0.39 1.14 10.30", "H 0.05 4.87 11.95", "H 1.65 4.79 11.22", "H 1.90 2.46 12.50", "H 0.54 3.02 13.48", "H 1.85 5.10 14.07", "H 3.16 4.57 13.01", "H 3.70 4.07 15.40", "H 2.24 3.06 15.54", "H 3.56 2.56 14.46"]}, "run_times": ["rev-vdW-DF2 relaxation of a molecule in VASP, with the learned potential PET-MAD-S choosing the steps, 4 runs (19 atoms): 325 to 1,616 s each on 32 vCPUs (AMD EPYC).", "single points of a molecule in VASP, in rev-vdW-DF2, optB88-vdW, BEEF-vdW (19 atoms): 177 s on 32 vCPUs (Intel Xeon).", "single points of a molecule in VASP, in r²SCAN+rVV10 (19 atoms): 283 s on 32 vCPUs (AMD EPYC).", "rev-vdW-DF2 relaxation of a molecule in VASP, with the learned potential PET-MAD-S choosing the steps (2 atoms): 160 s on 8 vCPUs (AMD EPYC).", "single points of a molecule in VASP, in rev-vdW-DF2, optB88-vdW, BEEF-vdW (2 atoms): 206 s on 8 vCPUs (AMD EPYC).", "single points of a molecule in VASP, in r²SCAN+rVV10 (2 atoms): 183 s on 8 vCPUs (AMD EPYC).", "search over packings with the learned potential PET-MAD-S and D3, 12 runs (64 to 92 atoms): 270 to 564 s each on 32 vCPUs (AMD EPYC, Intel Xeon).", "rev-vdW-DF2 relaxation in VASP, with the learned potential PET-MAD-S choosing the steps, 9 runs (56 to 92 atoms): 953 to 5,767 s each on 32 vCPUs (AMD EPYC, Intel Xeon).", "rev-vdW-DF2 relaxation in VASP, with the learned potential PET-MAD-S choosing the steps, 8 runs (24 to 42 atoms): 1,010 to 2,972 s each on 16 vCPUs (AMD EPYC, Intel Xeon).", "single points in VASP, in rev-vdW-DF2, optB88-vdW, BEEF-vdW, 4 runs (56 to 92 atoms): 2,262 to 4,910 s each on 32 vCPUs (AMD EPYC, Intel Xeon).", "single points in VASP, in rev-vdW-DF2, optB88-vdW, BEEF-vdW, 4 runs (24 to 42 atoms): 1,871 to 4,457 s each on 16 vCPUs (AMD EPYC).", "single points in VASP, in r²SCAN+rVV10, 6 runs (24 to 92 atoms): 2,688 to 12,478 s each on 32 vCPUs (AMD EPYC, Intel Xeon).", "single points in VASP, in rev-vdW-DF2, with spin, 2 runs (76 to 92 atoms): 1,467 to 2,098 s each on 32 vCPUs (AMD EPYC).", "search over packings with the learned potential PET-MAD-S and D3, 6 runs (36 to 42 atoms): 160 to 300 s each on 16 vCPUs (AMD EPYC, Intel Xeon).", "single points in VASP, in rev-vdW-DF2, with spin (42 atoms): 967 s on 16 vCPUs (AMD EPYC)."]}